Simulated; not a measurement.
{"title": "C dissolved in ZrN, between its sites and at its vacancies", "series": ["C in conducting nitrides, at vacancies", "C in conducting nitrides, between the sites", "Light impurities in ZrN, at N vacancies", "Light impurities in ZrN, at Zr vacancies", "Light impurities in ZrN, between the sites"], "method": "Plane-wave PAW DFT in VASP 6.6.1, in a neutral periodic cell of the ideal crystal, of fixed size, with no spin–orbit coupling. The supercells have no spin, though PBEsol tested the guest's main structures for a moment. The learned potentials PET-OMat-S 1.0 and PET-MAD-S 1.6 proposed structures and shaped the optimiser's steps, and give none of the values. r²SCAN relaxed them with quicker settings: a coarse 2×2×2 k-mesh, a smearing of 0.2 eV, a cutoff of 400 eV, and softer PAW datasets, some with fewer semicore shells. Those also gave the guest's force constants, by central differences with the host held still. Its final energies are single points at 500 eV, with the recommended or harder datasets, on a 6×6×6 mesh in the coarse mesh's density (Harris's energy), extrapolated from a smearing of 0.1 eV to none. For those each structure was given any symmetry that it had within 0.1 Å, and stretched to those datasets' lattice, which was relaxed at 800 eV. r²SCAN+rVV10, PBEsol and RPBE gave single points at those structures on the coarse mesh, stretched to each one's own lattice (for r²SCAN+rVV10 only to first order, by the pressure), and take r²SCAN's correction for the mesh and its force constants. Each relaxed its own gases and elements.", "search": "Each potential relaxed the guest from starts all over the crystal and within 2.8 Å of each vacancy, and shook the lowest forms. Forms with a neighbour of another element in the vacancy, and the guest at that neighbour's site, were also sought. r²SCAN screened the unlike low ones by single points, and relaxed the likeliest. A lower form can be missed, and the guest meets no other defect or guest. Twenty random cases were searched again, harder and from another seed but with the same potentials. They gave no lower interstitial, and one trap that was 0.04 eV lower. ", "definitions": "A solution energy is that of putting one guest atom in the crystal, in the lowest form found, and is positive where that costs energy. It's static unless it has the zero-point energies, of the guest and the gas alone. At a vacancy the guest may take the empty site or lie beside it, and the removed atom joins its own pure element (N₂ gas; hexagonal close-packed Zr), so those energies are lower in a crystal that is poor in that element, and the sites are not for one equilibrium. A binding energy is that gained when an interstitial guest meets a vacancy that is already there. A solubility is the guests per host atom in equilibrium with 1 bar of each named gas, for an ideal gas and guests that don't meet. Above about −2 it only says how far the guest's activity must fall for the solution to be dilute, and any compound that the guest forms with the host would cap it. Values at a temperature count the guest's own harmonic vibrations and its equivalent places, but not the host's vibrations, expansion, melting or changes of phase, which can be worth a decade or two. A relaxation volume is the defect's swelling of the crystal at a fixed shape: the rise in the cell's pressure times its volume, over the bulk modulus for an even scaling of the perfect crystal. A free crystal's can differ much where the crystal is anisotropic or its atoms shift under pressure, and a small one even in sign. The strain energy is roughly what the even swelling would release, and hasn't been taken off.", "known_errors": "We found no sound measurement for this sort of guest and host, so these values are unchecked. In tests, a still finer mesh moved solution and binding energies by up to 0.07 eV (6%) in eight cases, harder datasets at 600 eV by up to 0.04 eV (1%) in six, and a self-consistent density moved five solution energies by up to 0.03 eV (1%). Seventeen metals' vacancies were within 3% of a second program's. The fine mesh's own correction can be 0.6 eV (20 to 60%), so the other methods, which borrow it, aren't wholly independent. The cell's size wasn't tested. Relaxation volumes come from the coarse mesh, and were up to 12% off for five interstitials, and probably about 20% for copper's vacancy, though one doubtful test gave 50%.", "host": {"name": "ZrN", "structure": "rock salt", "space_group": "Fm-3m (225)", "r²SCAN lattice constants, Å": [4.586, 4.586, 4.586], "r²SCAN bulk modulus, under a uniform stretch with no relaxation, GPa": 263, "supercell": "128 sites, about 13 Å or more from their images", "formation energy, eV per atom": {"r²SCAN": -1.94, "r²SCAN+rVV10": -2.03, "PBEsol": -1.94, "RPBE": -1.55}, "r²SCAN mean Bader charges, e": {"Zr": 1.96, "N": -1.96}}, "forms": {"as an interstitial": {"solution energy, eV": {"from diamond": {"static": {"r²SCAN": 4.03, "r²SCAN+rVV10": 4.09, "PBEsol": 4.32, "RPBE": 3.94}}, "from CH₄, leaving H₂": {"static": {"r²SCAN": 5.38, "r²SCAN+rVV10": 5.31, "PBEsol": 5.61, "RPBE": 5.38}, "with zero-point energies": {"r²SCAN": 4.82, "r²SCAN+rVV10": 4.75, "PBEsol": 5.07, "RPBE": 4.85}}}, "agreement": "r²SCAN, r²SCAN+rVV10, PBEsol and RPBE put the static solution energy from diamond from 3.94 to 4.32 eV, a spread of 9% of r²SCAN's value.", "log₁₀ of the solubility in this form": {"under CH₄ and H₂": {"100 °C": {"r²SCAN": -61.5, "r²SCAN+rVV10": -60.5, "PBEsol": -64.8, "RPBE": -61.8}, "400 °C": {"r²SCAN": -31.5, "r²SCAN+rVV10": -31.0, "PBEsol": -33.3, "RPBE": -31.7}, "800 °C": {"r²SCAN": -17.3, "r²SCAN+rVV10": -17.0, "PBEsol": -18.5, "RPBE": -17.5}}}, "r²SCAN's lowest form": {"form": "The guest is on a site of N, 0.0 Å from its centre. An atom of N (1.4 Å from the guest) lies off the sites, or shares one.", "guest's nearest atoms' distances, Å": {"N": [1.44]}, "guest's Bader charge, e": -1.16, "guest's Bader volume, Å³": 11.2, "quanta of the guest's vibrations, meV": [62, 62, 99], "relaxation volume, Å³": 11.4, "strain energy of the fixed cell, eV": 0.07, "atoms around the guest (x y z from it, Å)": "N -0.83 0.83 -0.83; Zr 0.01 -2.31 0.01; Zr 0.01 -0.01 2.31; Zr 2.31 -0.01 0.01; Zr -2.41 -0.07 0.07; Zr 0.07 -0.07 -2.41; Zr 0.07 2.41 0.07; N 2.30 -2.30 -0.01; N 2.30 0.01 2.30; N -0.01 -2.30 2.30; N 0.00 -2.32 -2.32; N 0.00 2.32 2.32; N 2.32 0.00 -2.32; N 2.32 2.32 0.00; N -2.32 -2.32 0.00; N -2.32 0.00 2.32; N -2.42 -0.11 -2.42; N -2.42 2.42 0.11; N 0.11 2.42 -2.42"}}, "at the N vacancy": {"lone vacancy's formation energy, eV": {"r²SCAN": 3.48, "r²SCAN+rVV10": 3.66, "PBEsol": 3.41, "RPBE": 2.63}, "solution energy, with the making of the vacancy, eV": {"from diamond": {"static": {"r²SCAN": 1.44, "r²SCAN+rVV10": 1.59, "PBEsol": 1.79, "RPBE": 0.97}}, "from CH₄, leaving H₂": {"static": {"r²SCAN": 2.79, "r²SCAN+rVV10": 2.81, "PBEsol": 3.08, "RPBE": 2.42}, "with zero-point energies": {"r²SCAN": 2.23, "r²SCAN+rVV10": 2.26, "PBEsol": 2.54, "RPBE": 1.88}}}, "binding energy, eV": {"static": {"r²SCAN": 6.07, "r²SCAN+rVV10": 6.15, "PBEsol": 5.94, "RPBE": 5.6}, "with zero-point energies": {"r²SCAN": 6.07, "r²SCAN+rVV10": 6.15, "PBEsol": 5.94, "RPBE": 5.6}}, "agreement": "r²SCAN, r²SCAN+rVV10, PBEsol and RPBE put the static binding energy from 5.60 to 6.15 eV, a spread of 9% of r²SCAN's value.", "log₁₀ of the vacancies per host atom that would trap half of the guests": {"100 °C": {"r²SCAN": -81.4, "r²SCAN+rVV10": -82.5, "PBEsol": -79.6, "RPBE": -75.1}, "400 °C": {"r²SCAN": -44.8, "r²SCAN+rVV10": -45.5, "PBEsol": -43.9, "RPBE": -41.3}, "800 °C": {"r²SCAN": -27.9, "r²SCAN+rVV10": -28.3, "PBEsol": -27.3, "RPBE": -25.7}}, "in r²SCAN": {"form": "The guest is on a site of N, 0.0 Å from its centre.", "guest's nearest atoms' distances, Å": {"Zr": [2.28, 2.28, 2.28, 2.28, 2.28, 2.28]}, "guest's Bader charge, e": -2.18, "guest's Bader volume, Å³": 13.6, "quanta of the guest's vibrations, meV": [73, 73, 73], "relaxation volume, Å³": 2.1, "strain energy of the fixed cell, eV": 0.0, "atoms around the guest (x y z from it, Å)": "Zr -2.28 0.00 0.00; Zr 0.00 -2.28 0.00; Zr 0.00 0.00 2.28; Zr 0.00 0.00 -2.28; Zr 0.00 2.28 0.00; Zr 2.28 0.00 0.00; N 0.00 2.30 2.30; N 0.00 -2.30 -2.30; N 2.30 0.00 2.30; N 2.30 -2.30 0.00; N -2.30 0.00 -2.30; N -2.30 2.30 0.00; N 2.30 2.30 0.00; N 2.30 0.00 -2.30; N 0.00 2.30 -2.30; N -2.30 -2.30 0.00; N -2.30 0.00 2.30; N 0.00 -2.30 2.30"}}, "at the Zr vacancy": {"lone vacancy's formation energy, eV": {"r²SCAN": 2.6, "r²SCAN+rVV10": 2.85, "PBEsol": 3.43, "RPBE": 2.4}, "solution energy, with the making of the vacancy, eV": {"from diamond": {"static": {"r²SCAN": 5.66, "r²SCAN+rVV10": 5.91, "PBEsol": 6.65, "RPBE": 5.41}}, "from CH₄, leaving H₂": {"static": {"r²SCAN": 7.0, "r²SCAN+rVV10": 7.13, "PBEsol": 7.94, "RPBE": 6.86}, "with zero-point energies": {"r²SCAN": 6.48, "r²SCAN+rVV10": 6.61, "PBEsol": 7.43, "RPBE": 6.36}}}, "binding energy, eV": {"static": {"r²SCAN": 0.97, "r²SCAN+rVV10": 1.03, "PBEsol": 1.1, "RPBE": 0.93}, "with zero-point energies": {"r²SCAN": 0.93, "r²SCAN+rVV10": 0.99, "PBEsol": 1.06, "RPBE": 0.89}}, "agreement": "r²SCAN, r²SCAN+rVV10, PBEsol and RPBE put the static binding energy from 0.93 to 1.10 eV, a spread of 18% of r²SCAN's value.", "log₁₀ of the vacancies per host atom that would trap half of the guests": {"100 °C": {"r²SCAN": -12.7, "r²SCAN+rVV10": -13.5, "PBEsol": -14.5, "RPBE": -12.2}, "400 °C": {"r²SCAN": -7.0, "r²SCAN+rVV10": -7.5, "PBEsol": -8.0, "RPBE": -6.7}, "800 °C": {"r²SCAN": -4.4, "r²SCAN+rVV10": -4.6, "PBEsol": -5.0, "RPBE": -4.2}}, "in r²SCAN": {"form": "The guest is on a site of N, 0.38 Å from its centre. Site with no atom of its own within 0.7 Å: Zr (2.7 Å from the guest). An atom of N (1.3 Å from the guest) lies off the sites, or shares one.", "guest's nearest atoms' distances, Å": {"N": [1.33]}, "guest's Bader charge, e": -0.86, "guest's Bader volume, Å³": 9.3, "quanta of the guest's vibrations, meV": [77, 77, 141], "relaxation volume, Å³": 3.0, "strain energy of the fixed cell, eV": 0.0, "atoms around the guest (x y z from it, Å)": "N -1.33 0.00 0.00; Zr 2.01 0.00 0.00; Zr -0.47 0.00 2.22; Zr -0.47 -2.22 0.00; Zr -0.47 2.22 0.00; Zr -0.47 0.00 -2.22; N 1.94 -2.32 0.00; N 1.94 0.00 2.32; N 1.94 0.00 -2.32; N 1.94 2.32 0.00; N -0.39 2.29 2.29; N -0.39 -2.29 -2.29; N -0.39 2.29 -2.29; N -0.39 -2.29 2.29"}}}, "run_times": ["a perfect crystal, relaxed in r²SCAN in VASP, 4 runs (2 atoms): 53 to 218 s each on 32 vCPUs (AMD EPYC).", "a perfect crystal, relaxed in PBEsol in VASP, 3 runs (2 atoms): 49 to 96 s each on 32 vCPUs (AMD EPYC).", "a perfect crystal, relaxed in RPBE in VASP, 3 runs (2 atoms): 35 to 82 s each on 32 vCPUs (AMD EPYC, Intel Xeon).", "a perfect crystal, relaxed in r²SCAN+rVV10 in VASP, 3 runs (2 atoms): 68 to 293 s each on 32 vCPUs (AMD EPYC, Intel Xeon).", "a reference gas, relaxed in r²SCAN in VASP, with its vibrations, 3 runs (2 to 5 atoms): 197 to 443 s each on 16 vCPUs (AMD EPYC).", "a reference gas, relaxed in PBEsol in VASP, with its vibrations, 3 runs (2 to 5 atoms): 131 to 223 s each on 16 vCPUs (AMD EPYC).", "a reference gas, relaxed in RPBE in VASP, with its vibrations, 3 runs (2 to 5 atoms): 90 to 269 s each on 16 vCPUs (AMD EPYC, Intel Xeon).", "a reference gas, relaxed in r²SCAN+rVV10 in VASP, with its vibrations, 3 runs (2 to 5 atoms): 550 to 2,214 s each on 16 vCPUs (AMD EPYC).", "single points in r²SCAN and r²SCAN+rVV10 in VASP, with Bader charges by critic2, and r²SCAN's levels on the fine mesh, 7 runs (127 to 129 atoms): 4,235 to 7,242 s each on 32 vCPUs (AMD EPYC, Intel Xeon).", "a PBEsol single point in VASP, on the coarse mesh, 7 runs (127 to 129 atoms): 900 to 1,620 s each on 16 vCPUs (AMD EPYC, Intel Xeon).", "a RPBE single point in VASP, on the coarse mesh, 7 runs (127 to 129 atoms): 791 to 1,367 s each on 16 vCPUs (AMD EPYC, Intel Xeon).", "a search for forms and paths with the learned potential PET-OMat-S 1.0, which only proposes structures (129 atoms): 2,786 s on 8 vCPUs (AMD EPYC).", "a search for forms and paths with the learned potential PET-MAD-S 1.6, which only proposes structures (129 atoms): 9,670 s on 8 vCPUs (AMD EPYC).", "the choice of the next runs, with any further paths from the learned potential PET-OMat-S 1.0, 4 runs: 4 to 6 s each on 4 vCPUs (AMD EPYC, Intel Xeon).", "a r²SCAN single point in VASP, to screen a proposed structure, 31 runs (128 to 129 atoms): 819 to 1,799 s each on 16 vCPUs (AMD EPYC, Intel Xeon).", "a r²SCAN relaxation in VASP, with the guest's force constants, 4 runs (128 to 129 atoms): 2,268 to 6,668 s each on 32 vCPUs (AMD EPYC, Intel Xeon).", "a r²SCAN search for a saddle in VASP, with the guest's force constants and a descent to its ends (129 atoms): 5,997 s on 32 vCPUs (AMD EPYC).", "PBEsol single points in VASP, with and without spin, 4 runs (128 to 129 atoms): 1,817 to 3,661 s each on 16 vCPUs (AMD EPYC, Intel Xeon).", "a search for single sites' forms with the learned potential PET-MAD-S 1.6, which only proposes structures, 2 runs (127 atoms): 425 to 513 s each on 4 vCPUs (AMD EPYC).", "a search for single sites' forms with the learned potential PET-OMat-S 1.0, which only proposes structures, 2 runs (127 atoms): 421 to 538 s each on 4 vCPUs (AMD EPYC).", "a r²SCAN relaxation in VASP, 2 runs (127 atoms): 2,337 to 2,758 s each on 32 vCPUs (AMD EPYC).", "a search for the guest's forms at a vacancy with the learned potential PET-OMat-S 1.0, which only proposes structures, 4 runs (128 atoms): 80 to 165 s each on 8 vCPUs (AMD EPYC, Intel Xeon).", "a search for the guest's forms at a vacancy with the learned potential PET-MAD-S 1.6, which only proposes structures, 2 runs (128 atoms): 161 to 281 s each on 8 vCPUs (AMD EPYC, Intel Xeon)."]}